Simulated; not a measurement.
{"material": "I-43d Sc₄C₃(100) on Pbca HfO₂(010)", "family": "junctions of semiconductors and insulators", "design": {"substrate": "HfO2 Pbca", "film": "Sc4C3", "fit": 1}, "method": "One abrupt interface between two stoichiometric slabs in vacuum, at 0 K, with the film strained to the substrate. Indices are on the axes of each space group's standard setting. Each crystal was relaxed beforehand in r²SCAN+rVV10 in VASP. The learned potential PET-MAD ranked its faces and endings, and with D3 chose the arrangement, and but for magnetic metals and some other magnets set the film's thinning and inner displacements and each slab's far face, which DFT holds as they are. r²SCAN+rVV10 in our DFT code (PAW, 480 eV, dipole correction) relaxed up to 6 Å on each side of the interface, and the same atoms of each slab alone, for up to three pairs of endings. The values are those of the pair with the highest work of separation less the cost of its two cuts, which is the potential's less what the bare slabs gain in DFT. That pair's bare film is then compared, by its shape, with a table, made once beforehand, of the substrates that this library's calculations relaxed for the same cut of its face. Here the most like of them lies clearly above the lowest in a cell that tiles this one, of those with no more paired anions. So the film is also started from that lowest slab, strained to fit, and relaxed and run in the same way as the search's. It ends 0.28 J/m² lower, so the work of separation, the film's bare levels and the dipole are that film's. The field that carries the film's band edges to the interface in the joined cell is still fitted with the search's own film. Band edges are those of the unstrained bulk crystals in HSE06, plus any spin–orbit shift, lined up by the atoms' potentials in each slab's middle, and followed to the interface along any field there. The spin–orbit shifts of HfO₂ are from r²SCAN in VASP.", "check_against_measurements": {"summary": "The valence offsets were compared with published measurements on 103 pairs, whatever face was measured, and the conduction offsets on 40, many of them derived from measured gaps. They were 0.91 and 0.93 eV off (root mean square). Half of the valence offsets were within 0.38 eV, but 19 missed by over 1 eV, and the worst by 3.9 eV. Sorted afterwards, those with a face that is said to be made neutral by a partly filled plane, or with a warning of a field, did no better than predicting no change, and those with a gap of over 6 eV were about 1.2 eV off. The work and the dipole are unchecked. About a fifth of the library was added after this comparison: most of its magnets, ordered alloys and semimetals, every crystal of over 24 atoms, and those with Pr, Nd or a noble gas.", "properties": {"valence offset": {"bar": "missed, with a mean error in a change of 0.92 eV, against a bar of 0.35 and 1.76 for predicting no change", "least_change_taken_as_resolved": "0.95 eV"}, "conduction offset": {"bar": "missed, with a mean error in a change of 0.70 eV, against a bar of 0.35 and 1.42 for predicting no change", "least_change_taken_as_resolved": "0.95 eV"}}}, "warnings": ["Nothing tests how far the two crystals would react in time, or whether this interface could be grown. Other faces, endings or oxygen contents can give very different values."], "caution": "Some of these results are doubtful; see the notes after them.", "substrate": {"formula": "HfO2", "space_group": "Pbca", "lattice_lengths_A": [5.037, 9.968, 5.214], "face": "(010)", "cells_in_the_ending": 1, "outer_planes_before_relaxing": "O₂, Hf₂ at 0.9 Å, O₂ at 1.8 Å, O₂ at 2.3 Å", "on_the_relaxed_bare_face": "each element's outermost atom lies at a depth of 0.0 Å for O and 1.0 Å for Hf", "hse06_gap_eV": 5.99, "r2scan_rvv10_gap_without_spin_orbit_coupling_eV": 4.88, "spin_orbit_coupling_included": true, "bare_ionisation_energy_eV": null, "bare_electron_affinity_eV": null}, "film": {"formula": "Sc4C3", "space_group": "I-43d", "lattice_lengths_A": [7.194, 7.194, 7.194], "face": "(100)", "cells_in_the_ending": 1, "outer_planes_before_relaxing": "C, Sc₂ at 0.4 Å, C at 0.9 Å, Sc₂ at 1.4 Å (the cut goes through a plane of C₂, and leaves it partly filled, with C)", "on_the_relaxed_bare_face": "each element's outermost atom lies at a depth of 0.0 Å for Sc and 0.9 Å for C", "note": "The lattice lengths are the unstrained crystal's, and the bare levels the strained film's.", "hse06_gap_eV": 0.97, "r2scan_rvv10_gap_without_spin_orbit_coupling_eV": 0.53, "spin_orbit_coupling_included": false, "bare_ionisation_energy_eV": 3.11, "bare_electron_affinity_eV": 2.14}, "fit": "1 cell of Sc₄C₃(100) on 2 of HfO₂(010), with [001] along [10-1], in 52.5 Å² and 187 atoms; the film is strained by +2.5% and −1.0% in the plane and −0.2% along its normal", "values": {"valence_offset_eV": 5.31, "conduction_offset_eV": 0.29, "work_of_separation_J_per_m2": null, "shortest_distance_across_A": 1.98, "interface_dipole_eV": null, "alignment": "staggered (type II), with the lower conduction edge in HfO₂ and the higher valence edge in Sc₄C₃"}, "standard_errors": {}, "definitions": {"valence_offset_eV": "The film's valence edge less the substrate's.", "conduction_offset_eV": "The film's conduction edge less the substrate's.", "work_of_separation_J_per_m2": "The energy to part the interface into two relaxed slabs, with the film still strained.", "shortest_distance_across_A": "The shortest distance between an atom of the substrate and one of the film.", "interface_dipole_eV": "How far joining raises the film's levels against the substrate's, from where a common vacuum level puts them."}, "search": ["HfO₂ ends, before relaxing and in one cell of its face, in O₂, Hf₂ at 0.9 Å, O₂ at 1.8 Å, O₂ at 2.3 Å", "Sc₄C₃ ends, before relaxing and in one cell of its face, in C, Sc₂ at 0.4 Å, C at 0.9 Å, Sc₂ at 1.4 Å (the cut goes through a plane of C₂, and leaves it partly filled, with C)"], "other_endings": [], "bonding": "shortest distance across 1.98 Å (Sc–O, the film's atom first); contacts within 1.17 times their covalent radii and 0.7 Å of both atoms' shortest: Sc–O 11.4 per nm² at 1.98–2.52 Å, C–Hf 1.9 per nm² at 2.04 Å, Sc–Hf 1.9 per nm² at 3.57 Å", "structure": {"cell_A": [[5.037, 5.214, 0.0], [-5.037, 5.214, 0.0], [0.0, 0.0, 57.6]], "symbols": "O O Hf Hf O O O O Hf Hf O O O O Hf Hf O O O O Hf Hf O O O O Hf Hf O O O O Hf Hf O O O O Hf Hf O O O O Hf Hf O O O O Hf Hf O O O O Hf Hf O O O O Hf Hf O O O O Hf Hf O O O O Hf Hf O O O O Hf Hf O O O O Hf Hf O O O O Hf Hf O O C Sc Sc C Sc Sc C C Sc Sc C Sc Sc C C Sc Sc C Sc Sc C C Sc Sc C Sc Sc C C Sc Sc C Sc Sc C C Sc Sc C Sc Sc C C Sc Sc C Sc Sc C C Sc Sc C Sc Sc C C Sc Sc C Sc Sc C C Sc Sc C Sc Sc C C Sc Sc C Sc Sc C C Sc Sc C Sc Sc C C Sc Sc C Sc Sc C", "substrate_atoms": 96, "positions_from_the_learned_potential_A": [[-0.46, 9.62, 7.07], [2.06, 3.42, 7.07], [-1.35, 8.16, 8.08], [1.17, 4.88, 8.08], [-2.55, 6.41, 8.89], [-0.03, 1.41, 8.89], [2.56, 3.92, 9.5], [0.04, 9.11, 9.5], [1.27, 2.38, 10.33], [-1.25, 5.45, 10.33], [0.63, 0.66, 11.28], [-1.88, 7.16, 11.28], [3.17, 4.57, 12.09], [0.65, 3.25, 12.09], [-1.23, 8.0, 13.03], [1.29, 5.03, 13.03], [-0.01, 6.46, 13.95], [-2.53, 6.58, 13.95], [0.01, 3.97, 14.42], [2.53, 3.85, 14.42], [1.23, 2.42, 15.33], [-1.29, 5.4, 15.33], [-3.18, 5.86, 16.26], [-0.66, 7.18, 16.26], [4.37, 4.57, 17.08], [1.86, 3.25, 17.08], [-1.29, 8.0, 18.02], [1.23, 5.03, 18.02], [-2.51, 6.46, 18.93], [0.01, 1.36, 18.93], [2.51, 3.97, 19.4], [-0.01, 9.06, 19.4], [1.29, 2.42, 20.31], [-1.23, 5.4, 20.31], [0.62, 0.66, 21.3], [-1.88, 7.15, 21.3], [3.15, 4.52, 22.08], [0.65, 3.28, 22.09], [-1.2, 7.99, 23.02], [1.35, 5.06, 23.04], [-0.0, 6.6, 24.28], [-2.51, 6.5, 23.87], [0.08, 4.0, 24.44], [2.6, 3.84, 24.47], [1.26, 2.38, 25.22], [-1.25, 5.33, 25.36], [-2.44, 6.65, 26.32], [-0.65, 5.03, 27.28], [-0.46, 4.41, 7.07], [-2.98, 3.42, 7.07], [-1.35, 2.94, 8.08], [-3.86, 4.88, 8.08], [2.49, 6.41, 8.89], [-0.03, 6.62, 8.89], [-2.48, 3.92, 9.5], [0.04, 3.9, 9.5], [1.27, 7.59, 10.33], [3.79, 5.45, 10.33], [0.63, 5.87, 11.28], [3.15, 7.16, 11.28], [-1.86, 4.57, 12.09], [0.65, 8.46, 12.09], [-1.23, 2.79, 13.03], [-3.75, 5.03, 13.03], [-0.01, 1.24, 13.95], [2.51, 6.58, 13.95], [0.01, 9.19, 14.42], [-2.51, 3.85, 14.42], [1.23, 7.64, 15.33], [3.75, 5.4, 15.33], [1.86, 5.86, 16.26], [-0.66, 1.96, 16.26], [-0.66, 4.57, 17.08], [1.86, 8.47, 17.08], [-1.29, 2.79, 18.02], [-3.81, 5.03, 18.02], [2.53, 6.46, 18.93], [0.01, 6.58, 18.93], [-2.53, 3.97, 19.4], [-0.01, 3.85, 19.4], [1.29, 7.64, 20.31], [3.81, 5.4, 20.31], [0.59, 5.91, 21.38], [-1.86, 1.96, 21.26], [-1.9, 4.54, 22.11], [0.66, 8.45, 22.11], [-1.22, 2.8, 22.96], [-3.74, 5.04, 22.96], [0.04, 1.34, 23.94], [2.63, 6.53, 23.82], [0.03, 9.29, 24.38], [-2.45, 3.86, 24.62], [1.16, 7.85, 25.53], [3.8, 5.52, 25.28], [2.07, 6.11, 26.15], [-0.13, 1.54, 26.51], [-3.64, 6.5, 49.97], [0.81, 3.23, 50.53], [-0.26, 10.14, 50.01], [2.61, 4.24, 49.65], [1.03, 5.71, 49.03], [-1.55, 7.38, 49.41], [-0.56, 4.13, 48.85], [0.65, 8.26, 49.06], [-1.78, 2.29, 48.44], [-3.03, 4.97, 48.45], [-0.15, 0.93, 47.66], [1.12, 2.7, 47.55], [3.52, 4.5, 47.35], [1.77, 5.83, 46.99], [-1.86, 6.93, 47.19], [0.57, 7.72, 46.79], [-0.75, 4.96, 46.67], [-2.59, 3.72, 46.27], [-3.96, 5.44, 45.65], [-1.39, 1.89, 45.62], [-0.73, 9.4, 45.23], [0.55, 3.04, 45.32], [-1.92, 7.54, 44.94], [1.64, 4.97, 44.94], [-0.14, 6.26, 44.36], [1.12, 8.05, 43.85], [-1.4, 4.46, 43.85], [-3.3, 5.64, 43.49], [3.01, 6.87, 43.49], [0.6, 2.35, 43.14], [4.15, 4.94, 43.14], [2.37, 3.65, 42.56], [1.11, 5.44, 42.06], [-1.4, 7.07, 42.06], [-0.78, 4.26, 41.7], [0.49, 8.25, 41.69], [-1.92, 2.33, 41.35], [-3.4, 4.97, 41.35], [-0.14, 1.04, 40.77], [1.12, 2.83, 40.26], [3.63, 4.46, 40.26], [1.74, 5.64, 39.9], [-2.03, 6.87, 39.9], [0.6, 7.57, 39.55], [-0.88, 4.94, 39.55], [-2.66, 3.65, 38.97], [-3.93, 5.44, 38.47], [-1.4, 1.86, 38.47], [-0.78, 9.47, 38.1], [0.49, 3.04, 38.1], [-1.92, 7.54, 37.75], [1.64, 4.97, 37.76], [-0.14, 6.26, 37.18], [1.12, 8.05, 36.67], [-1.4, 4.46, 36.67], [-3.3, 5.64, 36.31], [3.01, 6.87, 36.31], [0.6, 2.35, 35.96], [4.15, 4.94, 35.96], [2.37, 3.65, 35.38], [1.11, 5.44, 34.88], [-1.4, 7.07, 34.88], [-0.78, 4.26, 34.51], [0.49, 8.25, 34.51], [-1.92, 2.33, 34.16], [-3.4, 4.97, 34.17], [-0.14, 1.04, 33.59], [1.12, 2.83, 33.08], [3.63, 4.46, 33.08], [1.75, 5.65, 32.75], [-2.04, 6.84, 32.76], [0.6, 7.56, 32.36], [-0.89, 4.92, 32.35], [-2.67, 3.65, 31.85], [-3.92, 5.44, 31.34], [-1.39, 1.89, 31.28], [-0.74, 9.44, 30.95], [0.48, 3.06, 30.97], [-1.96, 7.54, 30.64], [1.65, 4.94, 30.61], [-0.12, 6.29, 30.0], [1.21, 8.11, 29.49], [-1.41, 4.6, 29.31], [-3.22, 5.79, 29.32], [3.03, 6.82, 29.2], [0.58, 2.29, 28.75], [4.21, 4.92, 28.79], [2.27, 3.75, 28.5], [1.32, 5.66, 27.91], [-1.45, 7.24, 27.91], [0.37, 8.3, 27.38]], "relaxed_positions_A": [[-0.46, 9.62, 7.07], [2.06, 3.42, 7.07], [-1.35, 8.16, 8.08], [1.17, 4.88, 8.08], [-2.55, 6.41, 8.89], [-0.03, 1.41, 8.89], [2.56, 3.92, 9.5], [0.04, 9.11, 9.5], [1.27, 2.38, 10.33], [-1.25, 5.45, 10.33], [0.63, 0.66, 11.28], [-1.88, 7.16, 11.28], [3.17, 4.57, 12.09], [0.65, 3.25, 12.09], [-1.23, 8.0, 13.03], [1.29, 5.03, 13.03], [-0.01, 6.46, 13.95], [-2.53, 6.58, 13.95], [0.01, 3.97, 14.42], [2.53, 3.85, 14.42], [1.23, 2.42, 15.33], [-1.29, 5.4, 15.33], [-3.18, 5.86, 16.26], [-0.66, 7.18, 16.26], [4.37, 4.57, 17.08], [1.86, 3.25, 17.08], [-1.29, 8.0, 18.02], [1.23, 5.03, 18.02], [-2.51, 6.46, 18.93], [0.01, 1.36, 18.93], [2.51, 3.97, 19.4], [-0.01, 9.06, 19.4], [1.29, 2.42, 20.31], [-1.23, 5.4, 20.31], [0.65, 0.64, 21.25], [-1.85, 7.17, 21.24], [3.17, 4.53, 22.04], [0.67, 3.27, 22.06], [-1.21, 8.0, 23.02], [1.35, 5.07, 23.06], [-0.01, 6.58, 24.22], [-2.53, 6.53, 23.8], [0.06, 3.98, 24.38], [2.58, 3.84, 24.42], [1.25, 2.38, 25.21], [-1.23, 5.33, 25.36], [-2.46, 6.62, 26.26], [-0.65, 4.96, 27.23], [-0.46, 4.41, 7.07], [-2.98, 3.42, 7.07], [-1.35, 2.94, 8.08], [-3.86, 4.88, 8.08], [2.49, 6.41, 8.89], [-0.03, 6.62, 8.89], [-2.48, 3.92, 9.5], [0.04, 3.9, 9.5], [1.27, 7.59, 10.33], [3.79, 5.45, 10.33], [0.63, 5.87, 11.28], [3.15, 7.16, 11.28], [-1.86, 4.57, 12.09], [0.65, 8.46, 12.09], [-1.23, 2.79, 13.03], [-3.75, 5.03, 13.03], [-0.01, 1.24, 13.95], [2.51, 6.58, 13.95], [0.01, 9.19, 14.42], [-2.51, 3.85, 14.42], [1.23, 7.64, 15.33], [3.75, 5.4, 15.33], [1.86, 5.86, 16.26], [-0.66, 1.96, 16.26], [-0.66, 4.57, 17.08], [1.86, 8.47, 17.08], [-1.29, 2.79, 18.02], [-3.81, 5.03, 18.02], [2.53, 6.46, 18.93], [0.01, 6.58, 18.93], [-2.53, 3.97, 19.4], [-0.01, 3.85, 19.4], [1.29, 7.64, 20.31], [3.81, 5.4, 20.31], [0.63, 5.89, 21.33], [-1.83, 1.98, 21.2], [-1.88, 4.55, 22.07], [0.68, 8.44, 22.08], [-1.21, 2.81, 22.96], [-3.74, 5.04, 22.97], [0.04, 1.33, 23.91], [2.64, 6.53, 23.76], [0.02, 9.29, 24.33], [-2.46, 3.89, 24.56], [1.15, 7.86, 25.52], [3.79, 5.51, 25.29], [2.03, 6.09, 26.07], [-0.16, 1.54, 26.46], [-3.66, 6.52, 49.96], [0.79, 3.24, 50.53], [-0.28, 10.15, 50.01], [2.59, 4.25, 49.65], [1.01, 5.72, 49.03], [-1.57, 7.39, 49.41], [-0.59, 4.14, 48.85], [0.63, 8.28, 49.05], [-1.8, 2.31, 48.44], [-3.05, 4.98, 48.45], [-0.18, 0.94, 47.66], [1.09, 2.71, 47.54], [3.5, 4.52, 47.35], [1.75, 5.85, 46.99], [-1.89, 6.95, 47.18], [0.55, 7.73, 46.79], [-0.77, 4.98, 46.67], [-2.61, 3.73, 46.27], [-3.99, 5.46, 45.65], [-1.41, 1.9, 45.62], [-0.76, 9.42, 45.23], [0.53, 3.05, 45.31], [-1.94, 7.56, 44.93], [1.62, 4.98, 44.93], [-0.16, 6.27, 44.36], [1.1, 8.06, 43.85], [-1.42, 4.48, 43.85], [-3.32, 5.66, 43.49], [2.99, 6.88, 43.49], [0.58, 2.37, 43.14], [4.13, 4.96, 43.14], [2.35, 3.66, 42.56], [1.09, 5.45, 42.05], [-1.42, 7.09, 42.05], [-0.8, 4.27, 41.69], [0.47, 8.27, 41.69], [-1.94, 2.34, 41.34], [-3.42, 4.98, 41.34], [-0.16, 1.06, 40.77], [1.1, 2.85, 40.26], [3.61, 4.48, 40.26], [1.72, 5.66, 39.9], [-2.05, 6.88, 39.9], [0.58, 7.58, 39.55], [-0.91, 4.96, 39.55], [-2.68, 3.66, 38.97], [-3.95, 5.45, 38.46], [-1.42, 1.87, 38.46], [-0.8, 9.49, 38.1], [0.47, 3.05, 38.1], [-1.94, 7.56, 37.75], [1.62, 4.98, 37.75], [-0.16, 6.27, 37.18], [1.1, 8.06, 36.67], [-1.42, 4.48, 36.66], [-3.32, 5.66, 36.31], [2.99, 6.88, 36.31], [0.58, 2.37, 35.96], [4.13, 4.96, 35.96], [2.35, 3.66, 35.38], [1.09, 5.45, 34.87], [-1.42, 7.09, 34.87], [-0.8, 4.27, 34.51], [0.47, 8.27, 34.51], [-1.94, 2.34, 34.16], [-3.42, 4.98, 34.16], [-0.16, 1.06, 33.59], [1.1, 2.85, 33.08], [3.61, 4.48, 33.07], [1.72, 5.66, 32.73], [-2.05, 6.86, 32.73], [0.58, 7.58, 32.36], [-0.92, 4.93, 32.35], [-2.69, 3.66, 31.81], [-3.94, 5.46, 31.31], [-1.41, 1.9, 31.27], [-0.79, 9.48, 30.93], [0.48, 3.05, 30.94], [-1.97, 7.56, 30.63], [1.62, 4.96, 30.6], [-0.13, 6.31, 29.91], [1.19, 8.12, 29.45], [-1.42, 4.6, 29.32], [-3.22, 5.8, 29.27], [3.02, 6.85, 29.16], [0.54, 2.31, 28.76], [4.17, 4.92, 28.79], [2.25, 3.75, 28.45], [1.32, 5.65, 27.88], [-1.51, 7.22, 27.9], [0.3, 8.32, 27.32]], "largest_force_eV_per_A": 0.018}, "notes_on_the_results": {"warnings": ["The slab of Sc₄C₃ carries a field, by which its levels are put 0.25 eV higher at the interface than in its middle. The values are less sure for that.", "Alone, the slab of Sc₄C₃ has states deep in its gap, as a face that isn't fully reconstructed does. Its bare levels, the dipole and the work may therefore be far from a real surface's, and so may the line-up where the crystals hardly bond.", "The joined cell has rearranged, moving an atom of O in HfO₂ by 2.4 Å, and another search could end elsewhere.", "The crystals have begun to react or mix, and the values include that. These atoms have lost at least half of their shortest bonds to their own crystal, and are bonded to the other: 1 O of HfO₂ (from Hf to Sc).", "Alone, the slab of Sc₄C₃ has rearranged, moving an atom of C by 2.2 Å. Its bare levels are that slab's, and the work is measured against it.", "The joined cell is the search's own, and wasn't started again from the lower bare film, so it may not be the lowest. A lower one would have a higher work, and could have another line-up and dipole.", "The comparison with measurements had each search's own bare slabs and joined cell, so it doesn't test a work that is found this way."], "why_null": "Values of bare_ionisation_energy_eV, bare_electron_affinity_eV, interface_dipole_eV and work_of_separation_J_per_m2 that aren't known to be sound are left out."}, "run_times": ["structure search with the learned potential PET-MAD and D3 (187 atoms): 478 s on 16 vCPUs (Intel Xeon).", "r²SCAN+rVV10 potentials and edges of a bulk crystal in our DFT code, 2 runs (14 to 24 atoms): 11 to 12 s each on 16 vCPUs (Intel Xeon).", "HSE06 band edges of a bulk crystal in our DFT code (24 atoms): 25 s on 60 vCPUs (AMD EPYC).", "HSE06 band edges of a bulk crystal in our DFT code (14 atoms): 14 s on 16 vCPUs (AMD EPYC).", "r²SCAN+rVV10 relaxation of a slab in our DFT code, 3 runs (91 to 187 atoms): 58 to 879 s each on 16 vCPUs (AMD EPYC).", "r²SCAN+rVV10 single point of a slab in our DFT code, 3 runs (91 to 187 atoms): 129 to 454 s each on 16 vCPUs (AMD EPYC, Intel Xeon).", "r²SCAN+rVV10 relaxation of the film that starts from the table's slab in our DFT code (91 atoms): 438 s on 16 vCPUs (Intel Xeon).", "r²SCAN+rVV10 single point of the film that starts from the table's slab in our DFT code (91 atoms): 604 s on 16 vCPUs (Intel Xeon).", "HSE06 band edges of HfO₂, at listed points and over the zone, in our DFT code (24 atoms): 34 s on 16 vCPUs (AMD EPYC).", "HSE06 band edges of Sc₄C₃, at listed points and over the zone, in our DFT code (14 atoms): 19 s on 16 vCPUs (Intel Xeon)."]}